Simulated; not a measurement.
{"material": "I4/mmm Ba₂SnO₄(001) on F-43m ZnTe(110)", "family": "junctions of semiconductors and insulators", "design": {"substrate": "ZnTe", "film": "Ba2SnO4", "fit": 1}, "method": "One abrupt interface between two stoichiometric slabs in vacuum, at 0 K, with the film strained to the substrate. Indices are on the axes of each space group's standard setting. Each crystal was relaxed beforehand in r²SCAN+rVV10 in VASP. The learned potential PET-MAD ranked its faces and endings, and with D3 chose the arrangement, and but for magnetic metals and some other magnets set the film's thinning and inner displacements and each slab's far face, which DFT holds as they are. r²SCAN+rVV10 in our DFT code (PAW, 480 eV, dipole correction) relaxed up to 6 Å on each side of the interface, and the same atoms of each slab alone, for up to three pairs of endings. The values are those of the pair with the highest work of separation less the cost of its two cuts, which is the potential's less what the bare slabs gain in DFT. Band edges are those of the unstrained bulk crystals in HSE06, plus any spin–orbit shift from r²SCAN in VASP, lined up by the atoms' potentials in each slab's middle, and followed to the interface along any field there.", "check_against_measurements": {"summary": "The valence offsets were compared with published measurements on 103 pairs, whatever face was measured, and the conduction offsets on 40, many of them derived from measured gaps. They were 0.91 and 0.93 eV off (root mean square). Half of the valence offsets were within 0.38 eV, but 19 missed by over 1 eV, and the worst by 3.9 eV. Sorted afterwards, those with a face that is said to be made neutral by a partly filled plane, or with a warning of a field, did no better than predicting no change, and those with a gap of over 6 eV were about 1.2 eV off. The work and the dipole are unchecked. About a fifth of the library was added after this comparison: most of its magnets, ordered alloys and semimetals, every crystal of over 24 atoms, and those with Pr, Nd or a noble gas.", "properties": {"valence offset": {"bar": "missed, with a mean error in a change of 0.92 eV, against a bar of 0.35 and 1.76 for predicting no change", "least_change_taken_as_resolved": "0.95 eV"}, "conduction offset": {"bar": "missed, with a mean error in a change of 0.70 eV, against a bar of 0.35 and 1.42 for predicting no change", "least_change_taken_as_resolved": "0.95 eV"}}}, "known_limit": "Our DFT code often warns that a k-mesh, which is shifted off Γ, lacks the crystal's symmetry. For 107 bulk crystals with that warning, the HSE06 gaps were within 0.1 eV of VASP's. Its effect on the slabs is untested.", "warnings": ["Nothing tests how far the two crystals would react in time, or whether this interface could be grown. Other faces, endings or oxygen contents can give very different values."], "caution": "Some of these results are doubtful; see the notes after them.", "substrate": {"formula": "ZnTe", "space_group": "F-43m", "lattice_lengths_A": [6.085, 6.085, 6.085], "face": "(110)", "cells_in_the_ending": 1, "outer_planes_before_relaxing": "ZnTe, ZnTe at 2.2 Å", "on_the_relaxed_bare_face": "each element's outermost atom lies at a depth of 0.0 Å for Te and 0.7 Å for Zn", "hse06_gap_eV": 2.03, "r2scan_rvv10_gap_without_spin_orbit_coupling_eV": 1.83, "spin_orbit_coupling_included": true, "bare_ionisation_energy_eV": 5.37, "bare_electron_affinity_eV": 3.34}, "film": {"formula": "Ba2SnO4", "space_group": "I4/mmm", "lattice_lengths_A": [4.144, 4.144, 13.277], "face": "(001)", "cells_in_the_ending": 1, "outer_planes_before_relaxing": "BaO, SnO₂ at 2.1 Å", "on_the_relaxed_bare_face": "each element's outermost atom lies at a depth of 0.0 Å for O, 0.1 Å for Ba and 2.0 Å for Sn", "note": "The lattice lengths are the unstrained crystal's, and the bare levels the strained film's.", "hse06_gap_eV": 4.42, "r2scan_rvv10_gap_without_spin_orbit_coupling_eV": 3.47, "spin_orbit_coupling_included": true, "bare_ionisation_energy_eV": 4.9, "bare_electron_affinity_eV": 0.48}, "fit": "3 cells of Ba₂SnO₄(001) on 2 of ZnTe(110), with [010] along [1-10], in 52.4 Å² and 99 atoms; the film is strained by +3.8% and −2.1% in the plane and −0.4% along its normal", "values": {"valence_offset_eV": -2.45, "conduction_offset_eV": -0.06, "work_of_separation_J_per_m2": 0.49, "shortest_distance_across_A": 1.86, "interface_dipole_eV": -2.92, "alignment": "between types I and II, as the two conduction edges are nearly level"}, "standard_errors": {}, "definitions": {"valence_offset_eV": "The film's valence edge less the substrate's.", "conduction_offset_eV": "The film's conduction edge less the substrate's.", "work_of_separation_J_per_m2": "The energy to part the interface into two relaxed slabs, with the film still strained.", "shortest_distance_across_A": "The shortest distance between an atom of the substrate and one of the film.", "interface_dipole_eV": "How far joining raises the film's levels against the substrate's, from where a common vacuum level puts them."}, "search": ["the learned potential PET-MAD, with D3's dispersion, relaxed 32 placings, and has a work of separation of 0.52 J/m² for this one", "ZnTe ends, before relaxing and in one cell of its face, in ZnTe, ZnTe at 2.2 Å", "Ba₂SnO₄ ends, before relaxing and in one cell of its face, in BaO, SnO₂ at 2.1 Å"], "other_endings": [], "bonding": "shortest distance across 1.86 Å (O–Zn, the film's atom first); contacts within 1.17 times their covalent radii and 0.7 Å of both atoms' shortest: O–Zn 1.9 per nm² at 1.86 Å, Ba–Te 3.8 per nm² at 3.47–3.63 Å", "structure": {"cell_A": [[4.303, 0.0, 0.0], [0.0, 12.171, 0.0], [0.0, 0.0, 51.2]], "symbols": "Zn Te Zn Te Zn Te Zn Te Zn Te Zn Te Zn Te Zn Te Zn Te Zn Te Zn Te Zn Te Zn Te Zn Te Zn Te Zn Te Zn Te Zn Te O Ba Sn O O Ba O O Ba Sn O O Ba O O Ba Sn O O Ba O O Ba Sn O O Ba O O Ba Sn O O Ba O O Ba Sn O O Ba O O Ba Sn O O Ba O O Ba Sn O O Ba O O Ba Sn O O Ba O", "substrate_atoms": 36, "positions_from_the_learned_potential_A": [[4.3, 11.7, 7.4], [2.15, 4.4, 6.68], [2.15, 3.06, 8.94], [4.3, 1.53, 9.04], [0.0, 6.07, 11.19], [2.15, 4.55, 11.14], [2.15, 3.04, 13.31], [0.0, 1.52, 13.31], [0.0, 0.0, 15.46], [2.15, 4.56, 15.46], [2.15, 3.04, 17.61], [0.0, 1.52, 17.61], [4.3, 0.07, 19.83], [2.15, 4.55, 19.77], [2.15, 2.81, 21.79], [0.0, 1.39, 22.06], [4.29, 11.17, 25.27], [2.15, 4.34, 24.05], [4.3, 5.62, 7.4], [2.15, 10.49, 6.68], [2.15, 9.14, 8.94], [4.3, 7.61, 9.04], [0.0, 12.16, 11.19], [2.15, 10.63, 11.14], [2.15, 9.13, 13.31], [0.0, 7.61, 13.31], [0.0, 6.09, 15.46], [2.15, 10.65, 15.46], [2.15, 9.13, 17.61], [0.0, 7.61, 17.61], [0.0, 6.06, 19.72], [2.15, 10.68, 19.73], [2.15, 9.16, 21.84], [0.0, 7.64, 21.89], [4.3, 5.59, 23.45], [2.14, 10.69, 24.02], [4.29, 7.4, 44.52], [2.15, 5.37, 44.42], [4.3, 7.41, 42.49], [2.14, 7.4, 42.5], [4.29, 5.38, 42.48], [2.14, 5.37, 40.56], [4.3, 7.41, 40.43], [2.15, 5.37, 37.95], [4.3, 7.4, 37.83], [2.15, 5.37, 35.89], [4.3, 5.37, 35.89], [2.15, 7.4, 35.89], [4.3, 3.34, 33.95], [2.14, 5.37, 33.82], [4.3, 7.55, 31.37], [2.14, 5.37, 31.25], [4.29, 7.4, 29.33], [2.14, 7.41, 29.34], [4.3, 5.38, 29.48], [2.15, 5.36, 27.38], [4.3, 3.42, 27.32], [4.29, 3.35, 44.52], [2.15, 1.32, 44.42], [4.3, 3.35, 42.49], [2.14, 3.34, 42.5], [4.29, 1.32, 42.48], [2.14, 1.31, 40.56], [4.3, 3.35, 40.43], [2.15, 1.32, 37.95], [4.3, 3.34, 37.83], [2.15, 1.32, 35.89], [4.3, 1.32, 35.89], [2.15, 3.34, 35.89], [4.3, 11.46, 33.95], [2.14, 1.32, 33.82], [4.29, 3.24, 31.37], [2.14, 1.29, 31.2], [4.29, 3.35, 29.33], [2.14, 3.34, 29.32], [4.3, 1.3, 29.18], [2.12, 1.51, 27.25], [4.3, 11.57, 27.07], [4.29, 11.46, 44.52], [2.15, 9.43, 44.42], [4.3, 11.46, 42.49], [2.14, 11.46, 42.5], [4.29, 9.43, 42.48], [2.14, 9.43, 40.56], [4.3, 11.46, 40.43], [2.15, 9.43, 37.95], [4.3, 11.46, 37.83], [2.15, 9.43, 35.89], [4.3, 9.43, 35.89], [2.15, 11.46, 35.89], [4.3, 7.4, 33.95], [2.14, 9.43, 33.82], [4.29, 11.45, 31.28], [2.14, 9.46, 31.22], [4.29, 11.47, 29.21], [2.15, 11.45, 29.13], [4.3, 9.46, 29.12], [2.14, 9.23, 27.35], [4.29, 7.32, 27.31]], "relaxed_positions_A": [[4.3, 11.7, 7.4], [2.15, 4.4, 6.68], [2.15, 3.06, 8.94], [4.3, 1.53, 9.04], [0.0, 6.07, 11.19], [2.15, 4.55, 11.14], [2.15, 3.04, 13.31], [0.0, 1.52, 13.31], [0.0, 0.0, 15.46], [2.15, 4.56, 15.46], [2.15, 3.04, 17.61], [0.0, 1.52, 17.61], [4.3, 0.07, 19.84], [2.15, 4.56, 19.77], [2.15, 2.83, 21.76], [-0.0, 1.41, 22.06], [4.3, 11.13, 25.3], [2.15, 4.34, 24.06], [4.3, 5.62, 7.4], [2.15, 10.49, 6.68], [2.15, 9.14, 8.94], [4.3, 7.61, 9.04], [0.0, 12.16, 11.19], [2.15, 10.63, 11.14], [2.15, 9.13, 13.31], [0.0, 7.61, 13.31], [0.0, 6.09, 15.46], [2.15, 10.65, 15.46], [2.15, 9.13, 17.61], [0.0, 7.61, 17.61], [-0.0, 6.06, 19.72], [2.15, 10.68, 19.73], [2.15, 9.16, 21.84], [-0.0, 7.64, 21.9], [4.3, 5.6, 23.46], [2.14, 10.71, 24.04], [4.29, 7.4, 44.53], [2.14, 5.37, 44.43], [4.29, 7.4, 42.5], [2.14, 7.4, 42.51], [4.29, 5.37, 42.49], [2.14, 5.37, 40.57], [4.29, 7.4, 40.44], [2.14, 5.37, 37.96], [4.3, 7.4, 37.83], [2.14, 5.37, 35.9], [4.3, 5.37, 35.9], [2.14, 7.4, 35.9], [4.3, 3.34, 33.96], [2.14, 5.37, 33.83], [4.3, 7.51, 31.37], [2.14, 5.36, 31.24], [4.3, 7.39, 29.34], [2.14, 7.4, 29.35], [4.3, 5.36, 29.46], [2.14, 5.35, 27.38], [4.3, 3.38, 27.32], [4.29, 3.34, 44.53], [2.14, 1.31, 44.43], [4.29, 3.34, 42.5], [2.14, 3.34, 42.51], [4.29, 1.31, 42.49], [2.14, 1.31, 40.57], [4.29, 3.34, 40.44], [2.14, 1.31, 37.96], [4.3, 3.34, 37.83], [2.14, 1.31, 35.9], [4.3, 1.31, 35.9], [2.14, 3.34, 35.9], [4.3, 11.45, 33.96], [2.14, 1.31, 33.83], [4.3, 3.24, 31.37], [2.14, 1.28, 31.2], [4.3, 3.33, 29.33], [2.14, 3.32, 29.33], [4.3, 1.28, 29.21], [2.14, 1.49, 27.24], [4.3, 11.55, 27.11], [4.29, 11.45, 44.53], [2.14, 9.42, 44.43], [4.29, 11.46, 42.5], [2.14, 11.45, 42.51], [4.29, 9.43, 42.49], [2.14, 9.42, 40.57], [4.29, 11.46, 40.44], [2.14, 9.42, 37.96], [4.3, 11.45, 37.83], [2.14, 9.42, 35.9], [4.3, 9.42, 35.9], [2.14, 11.45, 35.9], [4.3, 7.39, 33.96], [2.14, 9.42, 33.83], [4.3, 11.44, 31.3], [2.14, 9.45, 31.21], [4.3, 11.46, 29.23], [2.14, 11.45, 29.16], [4.3, 9.45, 29.17], [2.14, 9.23, 27.35], [4.3, 7.34, 27.32]], "largest_force_eV_per_A": 0.074}, "notes_on_the_results": {"warnings": ["The joined cell has rearranged, moving an atom of Zn in ZnTe by 1.6 Å, and another search could end elsewhere."]}, "run_times": ["structure search with the learned potential PET-MAD and D3 (99 atoms): 194 s on 16 vCPUs (AMD EPYC).", "r²SCAN+rVV10 potentials and edges of a bulk crystal in our DFT code, 2 runs (2 to 7 atoms): 4 to 5 s each on 16 vCPUs (AMD EPYC).", "HSE06 band edges of a bulk crystal in our DFT code, 2 runs (2 to 7 atoms): 8 to 26 s each on 16 vCPUs (Intel Xeon).", "r²SCAN+rVV10 relaxation of a slab in our DFT code, 3 runs (36 to 99 atoms): 24 to 594 s each on 16 vCPUs (Intel Xeon).", "r²SCAN+rVV10 single point of a slab in our DFT code, 3 runs (36 to 99 atoms): 31 to 181 s each on 16 vCPUs (Intel Xeon)."]}